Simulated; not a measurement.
{"material": "amorphous Si₆₉Y₃₁ oxide", "family": "silicate, aluminate and oxynitride glasses", "design": {"Al": 0, "Mg": 0, "Sr": 0, "La": 0, "Y": 31, "Sc": 0, "Ta": 0, "Ti": 0, "nitrogen": 0}, "nominal_atomic_percent": {"Si": 24.25, "Y": 10.9, "O": 64.85}, "method": "One small cell of this glass, which a learned potential quenched from the melt. r²SCAN in the DFT code relaxed the atoms without spin, in a cell whose volume the potential had set, and HSE06 was run on the result. A gap lies between a cell's highest filled and lowest empty levels at Γ, so tail and defect states count. The formation energy is from the elements' crystals and O₂ and N₂ molecules, with no correction. The quench is many orders of magnitude faster than any real melt's, and the glass has no hydrogen or pores, so a deposited film may be denser or lighter. This composition may crystallise or unmix when it is really melted.", "check_against_measurements": "None of these values has been checked against measurements.", "atoms_in_the_cell": {"O": 50, "Si": 19, "Y": 8}, "shows_crystalline_order": false, "formation_energy_ev_per_atom": -3.171, "r2scan_gap_ev": 4.761, "hse06_gap_ev": 5.828, "relaxation": {"converged": true, "steps": 8, "energy_change_ev": -0.115, "largest_force_left_ev_per_angstrom": 0.034}, "structure_from_the_learned_potential": {"cubic_cell_side_angstrom": 10.325, "positions_angstrom": {"O": [[1.186, 6.87, 4.337], [3.113, 4.478, 0.104], [3.412, 7.962, 5.255], [2.673, 2.15, 6.026], [4.552, 1.672, 1.992], [0.924, 8.018, 9.131], [9.779, 8.823, 0.716], [10.254, 0.001, 2.769], [2.587, 10.038, 2.68], [1.365, 9.592, 4.869], [5.358, 1.027, 9.88], [4.95, 7.02, 9.346], [1.173, 7.989, 6.705], [6.54, 8.782, 10.208], [5.582, 3.866, 3.262], [2.674, 1.873, 0.216], [4.738, 3.263, 7.172], [8.478, 4.549, 0.96], [5.813, 6.972, 4.34], [7.585, 6.534, 9.064], [0.175, 2.247, 6.205], [5.538, 8.427, 6.602], [8.585, 8.176, 3.041], [7.742, 5.092, 6.81], [3.537, 0.689, 7.866], [7.336, 2.466, 5.903], [0.055, 5.056, 2.817], [1.548, 3.084, 8.629], [1.883, 7.93, 1.237], [1.393, 1.775, 3.857], [7.702, 2.948, 9.295], [1.36, 4.25, 4.915], [7.339, 10.02, 5.393], [2.794, 5.273, 2.952], [0.078, 6.208, 0.471], [5.81, 4.508, 0.011], [8.095, 7.816, 6.796], [6.903, 10.022, 7.964], [6.519, 1.382, 3.647], [9.898, 6.13, 7.781], [3.609, 9.829, 0.414], [4.291, 7.952, 2.168], [2.263, 5.966, 8.035], [0.637, 3.602, 0.723], [7.818, 10.225, 1.684], [6.457, 6.641, 1.28], [4.753, 5.893, 6.417], [9.497, 1.122, 8.556], [6.965, 2.541, 1.366], [5.107, 1.062, 5.802]], "Si": [[7.214, 3.766, 0.276], [9.122, 9.372, 2.133], [6.436, 7.158, 10.063], [3.096, 8.881, 1.683], [8.304, 6.403, 7.604], [1.791, 8.057, 5.236], [7.076, 9.069, 6.693], [10.036, 4.837, 1.251], [1.984, 3.338, 10.164], [1.398, 5.368, 3.706], [6.631, 1.168, 5.232], [1.369, 2.676, 5.198], [1.015, 6.922, 7.911], [4.847, 7.29, 5.59], [4.07, 1.824, 6.805], [0.556, 7.726, 0.335], [5.888, 2.415, 2.575], [1.31, 0.195, 3.537], [4.087, 1.13, 0.533]], "Y": [[6.493, 8.348, 2.627], [4.12, 5.08, 8.493], [8.841, 3.019, 7.457], [7.678, 0.642, 9.892], [1.193, 1.104, 7.909], [4.497, 5.479, 1.72], [4.874, 9.38, 8.782], [6.055, 4.404, 5.49]]}}, "structure_relaxed_by_dft": {"cubic_cell_side_angstrom": 10.325, "positions_angstrom": {"O": [[1.169, 6.874, 4.3], [3.098, 4.489, 0.104], [3.389, 7.895, 5.277], [2.669, 2.239, 6.08], [4.521, 1.795, 1.931], [1.044, 7.986, 9.14], [9.813, 8.787, 0.68], [0.011, 10.314, 2.706], [2.666, 10.031, 2.745], [1.355, 9.564, 4.866], [5.333, 1.057, 9.85], [4.913, 7.014, 9.424], [1.129, 7.947, 6.696], [6.549, 8.819, 10.135], [5.603, 3.86, 3.289], [2.645, 1.868, 0.149], [4.79, 3.247, 7.175], [8.481, 4.575, 0.914], [5.824, 6.957, 4.398], [7.537, 6.547, 9.052], [0.178, 2.247, 6.219], [5.498, 8.413, 6.648], [8.677, 8.169, 3.041], [7.755, 5.081, 6.826], [3.531, 0.702, 7.841], [7.3, 2.415, 5.837], [0.018, 5.069, 2.821], [1.484, 3.162, 8.657], [1.923, 7.94, 1.272], [1.424, 1.761, 3.893], [7.675, 2.948, 9.293], [1.329, 4.261, 4.9], [7.248, 9.961, 5.331], [2.764, 5.273, 2.928], [0.15, 6.182, 0.455], [5.797, 4.5, 0.062], [8.061, 7.824, 6.8], [6.871, 10.087, 7.905], [6.447, 1.31, 3.591], [9.882, 6.161, 7.836], [3.633, 9.852, 0.447], [4.342, 7.959, 2.18], [2.262, 5.916, 7.98], [0.633, 3.591, 0.771], [7.879, 10.175, 1.652], [6.504, 6.694, 1.286], [4.774, 5.882, 6.468], [9.475, 1.118, 8.556], [6.99, 2.538, 1.379], [5.044, 1.059, 5.743]], "Si": [[7.209, 3.762, 0.28], [9.188, 9.347, 2.101], [6.426, 7.2, 10.072], [3.147, 8.887, 1.711], [8.29, 6.412, 7.616], [1.769, 8.031, 5.236], [7.033, 9.065, 6.685], [10.035, 4.841, 1.253], [1.959, 3.364, 10.186], [1.375, 5.372, 3.687], [6.565, 1.127, 5.183], [1.369, 2.691, 5.216], [1.031, 6.892, 7.916], [4.832, 7.265, 5.63], [4.076, 1.835, 6.796], [0.624, 7.706, 0.343], [5.885, 2.428, 2.563], [1.349, 0.186, 3.549], [4.067, 1.165, 0.51]], "Y": [[6.582, 8.341, 2.7], [4.138, 5.066, 8.516], [8.781, 2.924, 7.438], [7.656, 0.636, 9.9], [1.205, 1.183, 7.952], [4.481, 5.532, 1.712], [4.85, 9.389, 8.787], [6.069, 4.426, 5.495]]}}, "run_times": ["a learned potential's quench at 7 K/ps in LAMMPS, 4 melts to a run, 4 runs (401 atoms): 2,672 to 4,375 s each on 4 vCPUs (AMD EPYC, Intel Xeon).", "a learned potential's quench of 6 small cells in LAMMPS (77 atoms): 203 s on 4 vCPUs (AMD EPYC).", "r²SCAN relaxation, 6 runs (77 to 82 atoms): 30 to 99 s each on 16 vCPUs (AMD EPYC, Intel Xeon).", "r²SCAN single point, 6 runs (77 to 82 atoms): 4 to 7 s each on 16 vCPUs (AMD EPYC, Intel Xeon).", "HSE06 single point, 6 runs (77 to 82 atoms): 12 to 34 s each on 16 vCPUs (AMD EPYC, Intel Xeon)."]}